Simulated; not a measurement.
{"material": "I-4 ZnAl₂Se₄(100) on I4₁/amd BaCu₂O₂(001)", "family": "junctions of semiconductors and insulators", "design": {"substrate": "BaCu2O2", "film": "ZnAl2Se4", "fit": 1}, "method": "One abrupt interface between two stoichiometric slabs in vacuum, at 0 K, with the film strained to the substrate. Indices are on the axes of each space group's standard setting. Each crystal was relaxed beforehand in r²SCAN+rVV10 in VASP. The learned potential PET-MAD ranked its faces and endings, and with D3 chose the arrangement, and but for magnetic metals and some other magnets set the film's thinning and inner displacements and each slab's far face, which DFT holds as they are. r²SCAN+rVV10 in our DFT code (PAW, 480 eV, dipole correction) relaxed up to 6 Å on each side of the interface, and the same atoms of each slab alone, for up to three pairs of endings. The values are those of the pair with the highest work of separation less the cost of its two cuts, which is the potential's less what the bare slabs gain in DFT. Band edges are those of the unstrained bulk crystals in HSE06, plus any spin–orbit shift from r²SCAN in VASP, lined up by the atoms' potentials in each slab's middle, and followed to the interface along any field there.", "check_against_measurements": {"summary": "The valence offsets were compared with published measurements on 103 pairs, whatever face was measured, and the conduction offsets on 40, many of them derived from measured gaps. They were 0.91 and 0.93 eV off (root mean square). Half of the valence offsets were within 0.38 eV, but 19 missed by over 1 eV, and the worst by 3.9 eV. Sorted afterwards, those with a face that is said to be made neutral by a partly filled plane, or with a warning of a field, did no better than predicting no change, and those with a gap of over 6 eV were about 1.2 eV off. The work and the dipole are unchecked. About a fifth of the library was added after this comparison: most of its magnets, ordered alloys and semimetals, every crystal of over 24 atoms, and those with Pr, Nd or a noble gas.", "properties": {"valence offset": {"bar": "missed, with a mean error in a change of 0.92 eV, against a bar of 0.35 and 1.76 for predicting no change", "least_change_taken_as_resolved": "0.95 eV"}, "conduction offset": {"bar": "missed, with a mean error in a change of 0.70 eV, against a bar of 0.35 and 1.42 for predicting no change", "least_change_taken_as_resolved": "0.95 eV"}}}, "known_limit": "Our DFT code often warns that a k-mesh, which is shifted off Γ, lacks the crystal's symmetry. For 107 bulk crystals with that warning, the HSE06 gaps were within 0.1 eV of VASP's. Its effect on the slabs is untested.", "warnings": ["Nothing tests how far the two crystals would react in time, or whether this interface could be grown. Other faces, endings or oxygen contents can give very different values."], "caution": "Some of these results are doubtful; see the notes after them.", "substrate": {"formula": "BaCu2O2", "space_group": "I4_1/amd", "lattice_lengths_A": [5.693, 5.693, 10.027], "face": "(001)", "cells_in_the_ending": 1, "outer_planes_before_relaxing": "Cu, BaO₂ at 1.3 Å, Cu₂ at 2.5 Å (the cut goes through a plane of Cu₂, and leaves it partly filled, with Cu)", "on_the_relaxed_bare_face": "each element's outermost atom lies at a depth of 0.0 Å for Ba, 0.0 Å for O and 0.0 Å for Cu", "hse06_gap_eV": 2.58, "r2scan_rvv10_gap_without_spin_orbit_coupling_eV": 1.58, "spin_orbit_coupling_included": true, "bare_ionisation_energy_eV": 4.2, "bare_electron_affinity_eV": 1.62}, "film": {"formula": "ZnAl2Se4", "space_group": "I-4", "lattice_lengths_A": [5.543, 5.543, 10.852], "face": "(100)", "cells_in_the_ending": 1, "outer_planes_before_relaxing": "Se₂, ZnAl₂ at 1.5 Å, Se₄ at 2.8 Å (the cut goes through a plane of Se₄, and leaves it partly filled, with Se₂)", "on_the_relaxed_bare_face": "each element's outermost atom lies at a depth of 0.0 Å for Se, 1.3 Å for Al and 1.8 Å for Zn", "note": "The lattice lengths are the unstrained crystal's, and the bare levels the strained film's.", "hse06_gap_eV": 3.23, "r2scan_rvv10_gap_without_spin_orbit_coupling_eV": 2.89, "spin_orbit_coupling_included": true, "bare_ionisation_energy_eV": 7.29, "bare_electron_affinity_eV": 4.07}, "fit": "1 cell of ZnAl₂Se₄(100) on 2 of BaCu₂O₂(001), with [010] along [100], in 64.8 Å² and 129 atoms; the film is strained by +4.9% and +2.7% in the plane and −4.0% along its normal", "values": {"valence_offset_eV": -2.34, "conduction_offset_eV": -1.7, "work_of_separation_J_per_m2": 0.39, "shortest_distance_across_A": 2.34, "interface_dipole_eV": 0.75, "alignment": "staggered (type II), with the lower conduction edge in ZnAl₂Se₄ and the higher valence edge in BaCu₂O₂"}, "standard_errors": {"valence_offset_eV": 0.2, "conduction_offset_eV": 0.2, "interface_dipole_eV": 0.2}, "definitions": {"valence_offset_eV": "The film's valence edge less the substrate's.", "conduction_offset_eV": "The film's conduction edge less the substrate's.", "work_of_separation_J_per_m2": "The energy to part the interface into two relaxed slabs, with the film still strained.", "shortest_distance_across_A": "The shortest distance between an atom of the substrate and one of the film.", "interface_dipole_eV": "How far joining raises the film's levels against the substrate's, from where a common vacuum level puts them.", "standard_errors": "Rough allowances for tied endings, a field in a slab, charge in r²SCAN's bands or a semimetal's gap on the k-mesh. They aren't statistical, and leave out the method's own error."}, "search": ["the learned potential PET-MAD, with D3's dispersion, relaxed 32 placings, and has a work of separation of 0.58 J/m² for this one", "BaCu₂O₂ ends, before relaxing and in one cell of its face, in Cu, BaO₂ at 1.3 Å, Cu₂ at 2.5 Å (the cut goes through a plane of Cu₂, and leaves it partly filled, with Cu)", "ZnAl₂Se₄ ends, before relaxing and in one cell of its face, in Se₂, ZnAl₂ at 1.5 Å, Se₄ at 2.8 Å (the cut goes through a plane of Se₄, and leaves it partly filled, with Se₂)"], "other_endings": [], "bonding": "shortest distance across 2.34 Å (Se–Cu, the film's atom first); contacts within 1.17 times their covalent radii and 0.7 Å of both atoms' shortest: Se–Cu 3.1 per nm² at 2.34–2.55 Å, Se–Ba 1.5 per nm² at 3.24 Å", "structure": {"cell_A": [[5.693, 0.0, 0.0], [0.0, 11.385, 0.0], [0.0, 0.0, 53.76]], "symbols": "Cu O Ba O Cu Cu O Ba O Cu Cu O Ba O Cu Cu O Ba O Cu Cu O Ba O Cu Cu O Ba O Cu Cu O Ba O Cu Cu O Ba O Cu Cu O Ba O Cu Cu O Ba O Cu Cu O Ba O Cu Cu O Ba O Cu Cu O Ba O Cu Cu O Ba O Cu Cu O Ba O Cu Cu O Ba O Cu Se Se Zn Al Al Se Se Se Se Zn Al Al Se Se Se Se Zn Al Al Se Se Se Se Zn Al Al Se Se Se Se Zn Al Al Se Se Se Se Zn Al Al Se Se Se Se Zn Al Al Se Se", "substrate_atoms": 80, "positions_from_the_learned_potential_A": [[5.68, 1.82, 7.47], [5.66, 0.02, 7.44], [2.85, 11.32, 7.4], [2.84, 2.89, 7.82], [4.2, 2.9, 9.02], [1.48, 2.89, 9.01], [5.69, 2.95, 10.08], [5.69, 0.01, 10.04], [2.84, 5.7, 10.12], [2.84, 4.25, 11.26], [2.85, 1.44, 11.28], [2.85, 2.85, 12.48], [0.0, 2.85, 12.58], [5.69, 5.69, 12.68], [1.42, 0.0, 13.83], [4.27, 0.0, 13.83], [2.85, 0.0, 14.98], [2.85, 2.85, 15.09], [5.69, 2.85, 15.19], [0.0, 1.42, 16.34], [0.0, 4.27, 16.34], [0.0, 0.0, 17.49], [2.85, 0.0, 17.59], [2.85, 2.85, 17.7], [4.27, 2.85, 18.85], [1.42, 2.85, 18.85], [0.0, 2.85, 20.0], [0.0, 0.0, 20.1], [2.85, 5.69, 20.2], [2.8, 4.27, 21.35], [2.81, 1.42, 21.36], [2.76, 2.85, 22.48], [5.6, 2.82, 22.63], [5.62, 5.69, 22.66], [1.5, 11.32, 23.66], [4.28, 11.32, 23.71], [2.88, 11.28, 24.84], [2.71, 2.58, 25.12], [0.24, 2.95, 25.05], [5.37, 4.62, 25.53], [5.68, 7.51, 7.47], [5.66, 5.71, 7.44], [2.85, 5.62, 7.4], [2.84, 8.58, 7.82], [4.2, 8.59, 9.02], [1.48, 8.59, 9.01], [5.69, 8.65, 10.08], [5.69, 5.7, 10.04], [2.84, 0.01, 10.12], [2.84, 9.94, 11.26], [2.85, 7.14, 11.28], [2.85, 8.54, 12.48], [0.0, 8.54, 12.58], [5.69, 11.39, 12.68], [1.42, 5.69, 13.83], [4.27, 5.69, 13.83], [2.85, 5.69, 14.98], [2.85, 8.54, 15.09], [5.69, 8.54, 15.19], [0.0, 7.12, 16.34], [0.0, 9.96, 16.34], [0.0, 5.69, 17.49], [2.85, 5.69, 17.59], [2.85, 8.54, 17.7], [4.27, 8.54, 18.85], [1.42, 8.54, 18.85], [0.0, 8.54, 20.0], [0.0, 5.69, 20.1], [2.85, 11.39, 20.2], [2.87, 9.98, 21.41], [2.87, 7.11, 21.39], [2.9, 8.53, 22.55], [0.04, 8.53, 22.74], [0.03, 11.38, 22.59], [1.35, 5.7, 23.82], [4.14, 5.74, 23.73], [2.78, 5.9, 24.9], [2.94, 8.59, 25.36], [5.49, 9.01, 25.21], [0.13, 10.6, 25.98], [3.91, 1.0, 46.36], [0.97, 3.81, 46.23], [2.79, 0.08, 44.57], [2.06, 4.74, 44.47], [5.24, 2.34, 45.03], [1.04, 6.73, 43.63], [3.88, 9.48, 43.57], [3.91, 3.76, 43.44], [0.91, 1.05, 43.42], [5.28, 5.32, 42.16], [5.28, 10.89, 42.18], [2.44, 8.11, 42.18], [3.87, 1.01, 40.91], [1.05, 3.78, 40.87], [0.96, 9.47, 40.82], [3.84, 6.72, 40.77], [2.43, 10.97, 39.52], [2.43, 5.23, 39.51], [5.27, 2.4, 39.51], [1.02, 6.72, 38.26], [3.9, 9.47, 38.2], [3.81, 3.77, 38.16], [0.99, 1.02, 38.11], [5.28, 5.27, 36.85], [5.28, 10.92, 36.85], [2.43, 8.1, 36.85], [3.87, 1.03, 35.6], [1.05, 3.78, 35.54], [0.96, 9.47, 35.5], [3.84, 6.72, 35.45], [2.43, 10.97, 34.19], [2.43, 5.23, 34.19], [5.27, 2.4, 34.19], [1.01, 6.75, 32.94], [3.88, 9.44, 32.88], [3.81, 3.8, 32.8], [0.99, 1.0, 32.75], [5.28, 5.34, 31.58], [5.27, 10.87, 31.56], [2.4, 8.12, 31.55], [3.93, 1.02, 30.24], [1.0, 3.7, 30.29], [0.92, 9.41, 30.13], [3.84, 6.83, 30.07], [2.1, 11.29, 29.19], [2.79, 4.85, 29.36], [5.34, 2.32, 28.73], [4.12, 4.05, 27.63], [0.96, 0.9, 27.37]], "relaxed_positions_A": [[5.68, 1.82, 7.47], [5.66, 0.02, 7.44], [2.85, 11.32, 7.4], [2.84, 2.89, 7.82], [4.2, 2.9, 9.02], [1.48, 2.89, 9.01], [5.69, 2.95, 10.08], [5.69, 0.01, 10.04], [2.84, 5.7, 10.12], [2.84, 4.25, 11.26], [2.85, 1.44, 11.28], [2.85, 2.85, 12.48], [0.0, 2.85, 12.58], [5.69, 5.69, 12.68], [1.42, 0.0, 13.83], [4.27, 0.0, 13.83], [2.85, 0.0, 14.98], [2.85, 2.85, 15.09], [5.69, 2.85, 15.19], [0.0, 1.42, 16.34], [0.0, 4.27, 16.34], [0.0, 0.0, 17.49], [2.85, 0.0, 17.59], [2.85, 2.85, 17.7], [4.27, 2.85, 18.85], [1.42, 2.85, 18.85], [0.0, 2.85, 20.0], [0.0, 0.0, 20.1], [2.85, 5.69, 20.2], [2.81, 4.28, 21.35], [2.81, 1.42, 21.35], [2.77, 2.85, 22.49], [5.61, 2.81, 22.59], [5.6, 5.72, 22.68], [1.5, 11.32, 23.73], [4.31, 11.34, 23.77], [2.89, 11.29, 24.89], [2.73, 2.62, 25.07], [0.1, 2.88, 25.14], [5.47, 4.64, 25.39], [5.68, 7.51, 7.47], [5.66, 5.71, 7.44], [2.85, 5.62, 7.4], [2.84, 8.58, 7.82], [4.2, 8.59, 9.02], [1.48, 8.59, 9.01], [5.69, 8.65, 10.08], [5.69, 5.7, 10.04], [2.84, 0.01, 10.12], [2.84, 9.94, 11.26], [2.85, 7.14, 11.28], [2.85, 8.54, 12.48], [0.0, 8.54, 12.58], [5.69, 11.39, 12.68], [1.42, 5.69, 13.83], [4.27, 5.69, 13.83], [2.85, 5.69, 14.98], [2.85, 8.54, 15.09], [5.69, 8.54, 15.19], [0.0, 7.12, 16.34], [0.0, 9.96, 16.34], [0.0, 5.69, 17.49], [2.85, 5.69, 17.59], [2.85, 8.54, 17.7], [4.27, 8.54, 18.85], [1.42, 8.54, 18.85], [0.0, 8.54, 20.0], [0.0, 5.69, 20.1], [2.85, 11.39, 20.2], [2.86, 9.98, 21.41], [2.86, 7.11, 21.39], [2.87, 8.53, 22.56], [0.03, 8.55, 22.68], [0.04, 11.42, 22.64], [1.34, 5.73, 23.81], [4.12, 5.75, 23.75], [2.76, 5.86, 24.92], [2.92, 8.57, 25.31], [5.53, 8.94, 25.21], [0.14, 10.57, 25.92], [3.91, 0.99, 46.31], [0.97, 3.8, 46.18], [2.79, 0.07, 44.52], [2.07, 4.73, 44.42], [5.24, 2.33, 44.98], [1.05, 6.72, 43.58], [3.89, 9.46, 43.52], [3.91, 3.74, 43.39], [0.92, 1.03, 43.37], [5.28, 5.31, 42.11], [5.28, 10.88, 42.13], [2.45, 8.1, 42.13], [3.87, 1.0, 40.86], [1.06, 3.76, 40.81], [0.96, 9.45, 40.77], [3.84, 6.7, 40.72], [2.43, 10.95, 39.46], [2.43, 5.21, 39.46], [5.28, 2.39, 39.46], [1.02, 6.71, 38.21], [3.9, 9.46, 38.15], [3.81, 3.76, 38.11], [0.99, 1.01, 38.06], [5.28, 5.26, 36.8], [5.28, 10.91, 36.8], [2.43, 8.08, 36.8], [3.87, 1.02, 35.55], [1.06, 3.76, 35.49], [0.96, 9.45, 35.45], [3.84, 6.7, 35.4], [2.43, 10.95, 34.14], [2.43, 5.21, 34.14], [5.28, 2.39, 34.14], [1.02, 6.73, 32.91], [3.9, 9.45, 32.86], [3.82, 3.79, 32.78], [0.98, 0.98, 32.74], [5.3, 5.34, 31.47], [5.26, 10.87, 31.48], [2.42, 8.11, 31.51], [3.95, 1.02, 30.19], [1.0, 3.68, 30.27], [0.95, 9.41, 30.11], [3.82, 6.81, 30.03], [2.09, 11.34, 29.11], [2.92, 4.69, 29.38], [5.36, 2.34, 28.64], [4.21, 4.09, 27.54], [0.96, 0.9, 27.28]], "largest_force_eV_per_A": 0.067}, "notes_on_the_results": {"warnings": ["BaCu₂O₂'s bare levels, and so the dipole, are those of its partly filled plane, and may be far from a real surface's. So may the line-up, where the crystals hardly bond.", "ZnAl₂Se₄'s bare levels, and so the dipole, are those of its partly filled plane, and may be far from a real surface's. So may the line-up, where the crystals hardly bond.", "In r²SCAN's narrower gaps the two crystals' bands overlap, so charge that passes between them may make the offsets too small.", "Alone, the slab of BaCu₂O₂ has rearranged, moving an atom of Cu by 1.2 Å, much as in the joined cell. Its bare levels are that slab's, and the work is measured against it."]}, "run_times": ["structure search with the learned potential PET-MAD and D3 (129 atoms): 201 s on 16 vCPUs (AMD EPYC).", "r²SCAN+rVV10 potentials and edges of a bulk crystal in our DFT code, 2 runs (7 to 10 atoms): 6 to 7 s each on 16 vCPUs (AMD EPYC).", "HSE06 band edges of a bulk crystal in our DFT code, 2 runs (7 to 10 atoms): 7 to 12 s each on 16 vCPUs (AMD EPYC).", "r²SCAN+rVV10 relaxation of a slab in our DFT code, 3 runs (49 to 129 atoms): 60 to 809 s each on 16 vCPUs (Intel Xeon).", "r²SCAN+rVV10 single point of a slab in our DFT code, 3 runs (49 to 129 atoms): 47 to 270 s each on 16 vCPUs (Intel Xeon)."]}